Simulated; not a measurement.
{"material": "P-4m2 AlGaAs₂(100) [zincblende (110)] on Fm-3m GeTe(100)", "family": "junctions of semiconductors and insulators", "design": {"substrate": "GeTe Fm-3m", "film": "AlGaAs2", "fit": 1}, "method": "One abrupt interface between two stoichiometric slabs in vacuum, at 0 K, with the film strained to the substrate. Indices are on the axes of each space group's standard setting. Each crystal was relaxed beforehand in r²SCAN+rVV10 in VASP. The learned potential PET-MAD ranked its faces and endings, and with D3 chose the arrangement, and but for magnetic metals and some other magnets set the film's thinning and inner displacements and each slab's far face, which DFT holds as they are. r²SCAN+rVV10 in our DFT code (PAW, 480 eV, dipole correction) relaxed up to 6 Å on each side of the interface, and the same atoms of each slab alone, for up to three pairs of endings. The values are those of the pair with the highest work of separation less the cost of its two cuts, which is the potential's less what the bare slabs gain in DFT. Band edges are those of the unstrained bulk crystals in HSE06, plus any spin–orbit shift from r²SCAN in VASP, lined up by the atoms' potentials in each slab's middle, and followed to the interface along any field there.", "check_against_measurements": {"summary": "The valence offsets were compared with published measurements on 103 pairs, whatever face was measured, and the conduction offsets on 40, many of them derived from measured gaps. They were 0.91 and 0.93 eV off (root mean square). Half of the valence offsets were within 0.38 eV, but 19 missed by over 1 eV, and the worst by 3.9 eV. Sorted afterwards, those with a face that is said to be made neutral by a partly filled plane, or with a warning of a field, did no better than predicting no change, and those with a gap of over 6 eV were about 1.2 eV off. The work and the dipole are unchecked. About a fifth of the library was added after this comparison: most of its magnets, ordered alloys and semimetals, every crystal of over 24 atoms, and those with Pr, Nd or a noble gas.", "properties": {"valence offset": {"bar": "missed, with a mean error in a change of 0.92 eV, against a bar of 0.35 and 1.76 for predicting no change", "least_change_taken_as_resolved": "0.95 eV"}, "conduction offset": {"bar": "missed, with a mean error in a change of 0.70 eV, against a bar of 0.35 and 1.42 for predicting no change", "least_change_taken_as_resolved": "0.95 eV"}}}, "known_limit": "Our DFT code often warns that a k-mesh, which is shifted off Γ, lacks the crystal's symmetry. For 107 bulk crystals with that warning, the HSE06 gaps were within 0.1 eV of VASP's. Its effect on the slabs is untested.", "warnings": ["Spin–orbit coupling may close or invert GeTe's gap, which these edges don't allow for, so they may be out by a few tenths of an eV.", "Under this face, AlGaAs₂'s ordered cell has planes with unlike shares of Ga and Al, where a random alloy's are alike. So its bare levels and the values belong to this ordering and ending, and needn't be the alloy's.", "AlGaAs₂ is a small ordered cell, which stands for a crystal whose mixed atoms are usually disordered. Its gap and band edges may differ from a random one's by a few tenths of an eV.", "Nothing tests how far the two crystals would react in time, or whether this interface could be grown. Other faces, endings or oxygen contents can give very different values."], "substrate": {"formula": "GeTe", "space_group": "Fm-3m", "lattice_lengths_A": [5.945, 5.945, 5.945], "face": "(100)", "cells_in_the_ending": 1, "outer_planes_before_relaxing": "GeTe, GeTe at 3.0 Å", "on_the_relaxed_bare_face": "each element's outermost atom lies at a depth of 0.0 Å for Te and 0.2 Å for Ge", "hse06_gap_eV": 0.28, "r2scan_rvv10_gap_without_spin_orbit_coupling_eV": 0.12, "spin_orbit_coupling_included": true, "bare_ionisation_energy_eV": 4.32, "bare_electron_affinity_eV": 4.04}, "film": {"formula": "AlGaAs2", "space_group": "P-4m2", "lattice_lengths_A": [3.996, 3.996, 5.672], "face": "(100)", "cells_in_the_ending": 1, "outer_planes_before_relaxing": "AlAs, GaAs at 2.0 Å", "on_the_relaxed_bare_face": "each element's outermost atom lies at a depth of 0.0 Å for As, 0.7 Å for Al and 2.1 Å for Ga", "note": "The lattice lengths are the unstrained crystal's, and the bare levels the strained film's.", "hse06_gap_eV": 1.75, "r2scan_rvv10_gap_without_spin_orbit_coupling_eV": 1.46, "spin_orbit_coupling_included": true, "bare_ionisation_energy_eV": 5.5, "bare_electron_affinity_eV": 3.75}, "fit": "3 cells of AlGaAs₂(100) on 4 of GeTe(100), with [001] along [001], in 70.7 Å² and 136 atoms; the film is strained by +4.8% and −0.8% in the plane and −1.4% along its normal", "values": {"valence_offset_eV": -0.88, "conduction_offset_eV": 0.59, "work_of_separation_J_per_m2": 0.58, "shortest_distance_across_A": 2.54, "interface_dipole_eV": 0.3, "alignment": "straddling (type I), with the lower conduction edge in GeTe and the higher valence edge in GeTe"}, "standard_errors": {}, "definitions": {"valence_offset_eV": "The film's valence edge less the substrate's.", "conduction_offset_eV": "The film's conduction edge less the substrate's.", "work_of_separation_J_per_m2": "The energy to part the interface into two relaxed slabs, with the film still strained.", "shortest_distance_across_A": "The shortest distance between an atom of the substrate and one of the film.", "interface_dipole_eV": "How far joining raises the film's levels against the substrate's, from where a common vacuum level puts them."}, "search": ["the learned potential PET-MAD, with D3's dispersion, relaxed 32 placings of 2 pairs of endings, and has a work of separation of 0.59 J/m² for this one", "GeTe ends, before relaxing and in one cell of its face, in GeTe, GeTe at 3.0 Å", "AlGaAs₂ ends, before relaxing and in one cell of its face, in AlAs, GaAs at 2.0 Å", "AlGaAs₂'s indices are on its ordered cell's axes, and its (100) is the (110) face of its parent zincblende"], "other_endings": ["in the same DFT with AlGaAs₂ ending in GaAs, AlAs at 2.0 Å, which ranks 0.11 J/m² behind: valence offset −0.85 eV, conduction offset +0.62 eV, dipole +0.41 eV and work of separation 0.47 J/m², with a bare ionisation energy of 5.59 eV for AlGaAs₂ and Ga–Ge nearest across (its joined cell's furthest atom, of Ge, moved 0.58 Å)"], "bonding": "shortest distance across 2.54 Å (Al–Ge, the film's atom first); contacts within 1.17 times their covalent radii and 0.7 Å of both atoms' shortest: Al–Ge 1.4 per nm² at 2.54 Å, As–Ge 2.8 per nm² at 2.60 Å, As–Te 1.4 per nm² at 2.65 Å, Al–Te 2.8 per nm² at 2.70–2.72 Å", "structure": {"cell_A": [[4.204, 4.204, 0.0], [-8.407, 8.407, 0.0], [0.0, 0.0, 60.48]], "symbols": "Ge Te Ge Te Ge Te Ge Te Ge Te Ge Te Ge Te Ge Te Ge Te Ge Te Ge Te Ge Te Ge Te Ge Te Ge Te Ge Te Ge Te Ge Te Ge Te Ge Te Ge Te Ge Te Ge Te Ge Te Ge Te Ge Te Ge Te Ge Te Ge Te Ge Te Ge Te Ge Te Ga As Al As Ga As Al As Ga As Al As Ga As Al As Ga As Al As Ga As Al As Ga As Al As Ga As Al As Ga As Al As Ga As Al As Ga As Al As Ga As Al As Ga As Al As Ga As Al As Ga As Al As Ga As Al As Ga As Al As Ga As Al As", "substrate_atoms": 64, "positions_from_the_learned_potential_A": [[-2.1, 6.47, 7.69], [0.0, 8.29, 7.52], [-4.21, 4.3, 10.36], [-2.1, 6.2, 10.47], [-2.1, 6.31, 13.5], [-4.2, 4.2, 13.5], [0.0, 8.41, 16.47], [-2.1, 6.31, 16.47], [-2.1, 6.31, 19.44], [0.0, 8.41, 19.44], [0.0, 8.41, 22.41], [-2.1, 6.31, 22.41], [-2.3, 6.3, 25.26], [-4.16, 4.23, 25.35], [-0.4, 8.52, 28.85], [-2.15, 6.36, 28.78], [-6.3, 6.47, 7.69], [-4.2, 8.29, 7.52], [-4.21, 8.5, 10.36], [-2.1, 10.41, 10.47], [-2.1, 10.51, 13.5], [-4.2, 8.41, 13.5], [-4.2, 8.41, 16.47], [-2.1, 10.51, 16.47], [-2.1, 10.51, 19.44], [-4.2, 8.41, 19.44], [-4.2, 8.41, 22.41], [-2.1, 10.51, 22.41], [-2.26, 10.55, 25.38], [-4.15, 8.42, 25.28], [-4.4, 8.18, 28.71], [-2.17, 10.52, 28.16], [2.1, 2.27, 7.69], [-4.2, 12.49, 7.52], [-0.0, 0.09, 10.36], [-6.3, 10.41, 10.47], [2.1, 2.1, 13.5], [0.0, 0.0, 13.5], [0.0, 0.0, 16.47], [2.1, 2.1, 16.47], [2.1, 2.1, 19.44], [0.0, 0.0, 19.44], [0.0, 0.0, 22.41], [2.1, 2.1, 22.41], [1.93, 2.0, 25.26], [-8.36, 8.39, 25.35], [-4.22, 12.39, 28.79], [1.99, 2.24, 28.8], [-2.1, 2.27, 7.69], [0.0, 4.08, 7.52], [-0.0, 4.3, 10.36], [2.1, 6.2, 10.47], [2.1, 6.31, 13.5], [0.0, 4.2, 13.5], [-0.0, 4.2, 16.47], [2.1, 6.31, 16.47], [2.1, 6.31, 19.44], [-0.0, 4.2, 19.44], [-0.0, 4.2, 22.41], [2.1, 6.31, 22.41], [-2.23, 2.24, 25.29], [0.02, 4.14, 25.46], [-0.08, 4.1, 28.21], [-2.07, 2.15, 28.58], [1.02, 5.4, 52.28], [-1.23, 5.95, 52.96], [-2.18, 5.0, 50.89], [-1.82, 2.55, 50.79], [1.31, 5.68, 48.81], [-1.15, 6.02, 48.85], [-2.19, 4.99, 46.86], [-1.83, 2.54, 46.86], [1.31, 5.7, 44.89], [-1.14, 6.05, 44.89], [-2.19, 4.99, 42.93], [-1.83, 2.54, 42.93], [1.31, 5.7, 40.96], [-1.14, 6.05, 40.96], [-2.19, 4.99, 38.99], [-1.83, 2.54, 38.99], [1.31, 5.7, 37.02], [-1.14, 6.05, 37.02], [-2.18, 5.0, 35.05], [-1.82, 2.56, 35.02], [1.36, 5.74, 33.03], [-1.08, 6.07, 33.1], [-2.28, 5.16, 31.2], [-1.63, 2.74, 31.13], [-1.78, 8.2, 52.28], [-4.03, 8.75, 52.96], [-4.98, 7.8, 50.89], [-4.62, 5.35, 50.79], [-1.5, 8.48, 48.81], [-3.96, 8.82, 48.85], [-4.99, 7.79, 46.86], [-4.63, 5.34, 46.86], [-1.5, 8.5, 44.89], [-3.95, 8.85, 44.89], [-4.99, 7.79, 42.93], [-4.63, 5.34, 42.93], [-1.5, 8.5, 40.96], [-3.95, 8.85, 40.96], [-4.99, 7.79, 38.99], [-4.63, 5.34, 38.99], [-1.5, 8.5, 37.02], [-3.95, 8.85, 37.02], [-5.0, 7.79, 35.07], [-4.63, 5.36, 35.07], [-1.55, 8.46, 33.17], [-3.98, 8.81, 33.07], [-5.08, 7.69, 31.13], [-4.69, 5.25, 31.26], [-4.59, 11.0, 52.28], [1.57, 3.15, 52.96], [0.62, 2.19, 50.89], [-7.42, 8.16, 50.79], [-4.3, 11.28, 48.81], [1.65, 3.22, 48.85], [0.61, 2.19, 46.86], [-7.44, 8.15, 46.86], [-4.3, 11.3, 44.89], [1.66, 3.25, 44.89], [0.61, 2.19, 42.93], [-7.44, 8.15, 42.93], [-4.3, 11.3, 40.96], [1.66, 3.25, 40.96], [0.61, 2.19, 38.99], [-7.44, 8.15, 38.99], [-4.3, 11.3, 37.02], [1.66, 3.25, 37.02], [0.61, 2.2, 35.05], [-7.43, 8.16, 35.07], [-4.31, 11.24, 33.15], [1.71, 3.31, 33.11], [0.78, 2.11, 31.22], [-7.53, 8.11, 31.23]], "relaxed_positions_A": [[-2.1, 6.47, 7.69], [0.0, 8.29, 7.52], [-4.21, 4.3, 10.36], [-2.1, 6.2, 10.47], [-2.1, 6.31, 13.5], [-4.2, 4.2, 13.5], [0.0, 8.41, 16.47], [-2.1, 6.31, 16.47], [-2.1, 6.31, 19.44], [0.0, 8.41, 19.44], [0.0, 8.41, 22.41], [-2.1, 6.31, 22.41], [-2.35, 6.35, 25.24], [-4.2, 4.22, 25.35], [-0.35, 8.54, 28.82], [-2.07, 6.31, 28.77], [-6.3, 6.47, 7.69], [-4.2, 8.29, 7.52], [-4.21, 8.5, 10.36], [-2.1, 10.41, 10.47], [-2.1, 10.51, 13.5], [-4.2, 8.41, 13.5], [-4.2, 8.41, 16.47], [-2.1, 10.51, 16.47], [-2.1, 10.51, 19.44], [-4.2, 8.41, 19.44], [-4.2, 8.41, 22.41], [-2.1, 10.51, 22.41], [-2.31, 10.56, 25.39], [-4.21, 8.42, 25.26], [-4.45, 8.26, 28.69], [-2.16, 10.51, 28.14], [2.1, 2.27, 7.69], [-4.2, 12.49, 7.52], [-0.0, 0.09, 10.36], [-6.3, 10.41, 10.47], [2.1, 2.1, 13.5], [0.0, 0.0, 13.5], [0.0, 0.0, 16.47], [2.1, 2.1, 16.47], [2.1, 2.1, 19.44], [0.0, 0.0, 19.44], [0.0, 0.0, 22.41], [2.1, 2.1, 22.41], [1.9, 2.01, 25.27], [-8.42, 8.4, 25.37], [-4.18, 12.34, 28.81], [2.07, 2.16, 28.8], [-2.1, 2.27, 7.69], [0.0, 4.08, 7.52], [-0.0, 4.3, 10.36], [2.1, 6.2, 10.47], [2.1, 6.31, 13.5], [0.0, 4.2, 13.5], [0.0, 4.2, 16.47], [2.1, 6.31, 16.47], [2.1, 6.31, 19.44], [0.0, 4.2, 19.44], [0.0, 4.2, 22.41], [2.1, 6.31, 22.41], [-2.28, 2.26, 25.26], [-0.0, 4.19, 25.49], [-0.13, 4.13, 28.26], [-2.08, 2.09, 28.61], [1.04, 5.38, 52.29], [-1.21, 5.93, 52.97], [-2.16, 4.98, 50.9], [-1.8, 2.53, 50.8], [1.32, 5.66, 48.82], [-1.14, 6.0, 48.86], [-2.17, 4.97, 46.87], [-1.81, 2.52, 46.87], [1.32, 5.68, 44.9], [-1.13, 6.03, 44.91], [-2.17, 4.97, 42.94], [-1.81, 2.52, 42.94], [1.32, 5.68, 40.97], [-1.13, 6.03, 40.97], [-2.17, 4.97, 39.0], [-1.81, 2.52, 39.0], [1.32, 5.68, 37.03], [-1.13, 6.03, 37.03], [-2.17, 4.97, 35.05], [-1.81, 2.53, 35.04], [1.37, 5.71, 33.03], [-1.06, 6.05, 33.11], [-2.25, 5.14, 31.2], [-1.6, 2.73, 31.15], [-1.77, 8.18, 52.29], [-4.01, 8.73, 52.97], [-4.96, 7.78, 50.9], [-4.6, 5.33, 50.8], [-1.48, 8.46, 48.82], [-3.94, 8.81, 48.86], [-4.97, 7.77, 46.87], [-4.62, 5.33, 46.87], [-1.48, 8.48, 44.9], [-3.93, 8.83, 44.91], [-4.97, 7.77, 42.94], [-4.62, 5.33, 42.94], [-1.48, 8.48, 40.97], [-3.93, 8.83, 40.97], [-4.97, 7.77, 39.0], [-4.62, 5.33, 39.0], [-1.48, 8.48, 37.03], [-3.93, 8.83, 37.03], [-4.98, 7.76, 35.07], [-4.62, 5.32, 35.07], [-1.53, 8.45, 33.16], [-3.97, 8.77, 33.08], [-5.05, 7.69, 31.08], [-4.66, 5.24, 31.25], [-4.57, 10.98, 52.29], [1.59, 3.13, 52.97], [0.64, 2.17, 50.9], [-7.41, 8.14, 50.8], [-4.28, 11.27, 48.82], [1.67, 3.2, 48.86], [0.63, 2.17, 46.87], [-7.42, 8.13, 46.87], [-4.28, 11.28, 44.9], [1.68, 3.23, 44.91], [0.63, 2.17, 42.94], [-7.42, 8.13, 42.94], [-4.28, 11.28, 40.97], [1.68, 3.23, 40.97], [0.63, 2.17, 39.0], [-7.42, 8.13, 39.0], [-4.28, 11.28, 37.03], [1.68, 3.23, 37.03], [0.63, 2.17, 35.05], [-7.42, 8.13, 35.08], [-4.29, 11.21, 33.16], [1.72, 3.28, 33.12], [0.81, 2.08, 31.21], [-7.5, 8.08, 31.25]], "largest_force_eV_per_A": 0.059}, "run_times": ["structure search with the learned potential PET-MAD and D3 (136 atoms): 433 s on 16 vCPUs (AMD EPYC).", "r²SCAN+rVV10 potentials and edges of a bulk crystal in our DFT code, 2 runs (2 to 4 atoms): 3 to 7 s each on 16 vCPUs (AMD EPYC, Intel Xeon).", "HSE06 band edges of a bulk crystal in our DFT code, 2 runs (2 to 4 atoms): 5 to 9 s each on 16 vCPUs (AMD EPYC).", "r²SCAN+rVV10 relaxation of a slab in our DFT code, 5 runs (64 to 136 atoms): 67 to 915 s each on 16 vCPUs (AMD EPYC, Intel Xeon).", "r²SCAN+rVV10 single point of a slab in our DFT code, 5 runs (64 to 136 atoms): 49 to 257 s each on 16 vCPUs (AMD EPYC, Intel Xeon)."]}